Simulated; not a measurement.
{"material": "P4mm BaTiO₃(110) on P3₁21 Se(10-10)", "family": "junctions of semiconductors and insulators", "design": {"substrate": "Se", "film": "BaTiO3", "fit": 1}, "method": "One abrupt interface between two stoichiometric slabs in vacuum, at 0 K, with the film strained to the substrate. Indices are on the axes of each space group's standard setting. Each crystal was relaxed beforehand in r²SCAN+rVV10 in VASP. The learned potential PET-MAD ranked its faces and endings, and with D3 chose the arrangement, and but for magnetic metals and some other magnets set the film's thinning and inner displacements and each slab's far face, which DFT holds as they are. r²SCAN+rVV10 in our DFT code (PAW, 480 eV, dipole correction) relaxed up to 6 Å on each side of the interface, and the same atoms of each slab alone, for up to three pairs of endings. The values are those of the pair with the highest work of separation less the cost of its two cuts, which is the potential's less what the bare slabs gain in DFT. Band edges are those of the unstrained bulk crystals in HSE06, plus any spin–orbit shift from r²SCAN in VASP, lined up by the atoms' potentials in each slab's middle, and followed to the interface along any field there.", "check_against_measurements": {"summary": "The valence offsets were compared with published measurements on 103 pairs, whatever face was measured, and the conduction offsets on 40, many of them derived from measured gaps. They were 0.91 and 0.93 eV off (root mean square). Half of the valence offsets were within 0.38 eV, but 19 missed by over 1 eV, and the worst by 3.9 eV. Sorted afterwards, those with a face that is said to be made neutral by a partly filled plane, or with a warning of a field, did no better than predicting no change, and those with a gap of over 6 eV were about 1.2 eV off. The work and the dipole are unchecked. About a fifth of the library was added after this comparison: most of its magnets, ordered alloys and semimetals, every crystal of over 24 atoms, and those with Pr, Nd or a noble gas.", "properties": {"valence offset": {"bar": "missed, with a mean error in a change of 0.92 eV, against a bar of 0.35 and 1.76 for predicting no change", "least_change_taken_as_resolved": "0.95 eV"}, "conduction offset": {"bar": "missed, with a mean error in a change of 0.70 eV, against a bar of 0.35 and 1.42 for predicting no change", "least_change_taken_as_resolved": "0.95 eV"}}}, "warnings": ["Nothing tests how far the two crystals would react in time, or whether this interface could be grown. Other faces, endings or oxygen contents can give very different values."], "caution": "Some of these results are doubtful; see the notes after them.", "substrate": {"formula": "Se", "space_group": "P3_121", "lattice_lengths_A": [4.312, 4.312, 5.031], "face": "(10-10)", "cells_in_the_ending": 1, "outer_planes_before_relaxing": "Se, Se at 0.9 Å, Se at 1.7 Å", "hse06_gap_eV": 1.57, "r2scan_rvv10_gap_without_spin_orbit_coupling_eV": 1.09, "spin_orbit_coupling_included": true, "bare_ionisation_energy_eV": 5.42, "bare_electron_affinity_eV": 3.84}, "film": {"formula": "BaTiO3", "space_group": "P4mm", "lattice_lengths_A": [3.976, 3.976, 4.038], "face": "(110)", "cells_in_the_ending": 1, "outer_planes_before_relaxing": "O, BaTiO at 1.4 Å, O₂ at 2.8 Å (the cut goes through a plane of O₂, and leaves it partly filled, with O)", "on_the_relaxed_bare_face": "each element's outermost atom lies at a depth of 0.0 Å for O, 1.0 Å for Ba and 1.3 Å for Ti", "note": "The lattice lengths are the unstrained crystal's, and the bare levels the strained film's.", "hse06_gap_eV": 3.28, "r2scan_rvv10_gap_without_spin_orbit_coupling_eV": 2.21, "spin_orbit_coupling_included": true, "bare_ionisation_energy_eV": 6.99, "bare_electron_affinity_eV": 3.7}, "fit": "4 cells of BaTiO₃(110) on 4 of Se(10-10), with [1-11] along [1-21-3], in 86.8 Å² and 212 atoms; the film is strained by +0.2% and −4.7% in the plane and +2.1% along its normal", "values": {"valence_offset_eV": -1.47, "conduction_offset_eV": 0.24, "work_of_separation_J_per_m2": 0.33, "shortest_distance_across_A": 2.6, "interface_dipole_eV": 0.1, "alignment": "straddling (type I), with the lower conduction edge in Se and the higher valence edge in Se"}, "standard_errors": {}, "definitions": {"valence_offset_eV": "The film's valence edge less the substrate's.", "conduction_offset_eV": "The film's conduction edge less the substrate's.", "work_of_separation_J_per_m2": "The energy to part the interface into two relaxed slabs, with the film still strained.", "shortest_distance_across_A": "The shortest distance between an atom of the substrate and one of the film.", "interface_dipole_eV": "How far joining raises the film's levels against the substrate's, from where a common vacuum level puts them."}, "search": ["the learned potential PET-MAD, with D3's dispersion, relaxed 32 placings, and has a work of separation of 0.39 J/m² for this one", "Se ends, before relaxing and in one cell of its face, in Se, Se at 0.9 Å, Se at 1.7 Å", "BaTiO₃ ends, before relaxing and in one cell of its face, in O, BaTiO at 1.4 Å, O₂ at 2.8 Å (the cut goes through a plane of O₂, and leaves it partly filled, with O)"], "other_endings": [], "bonding": "shortest distance across 2.60 Å (O–Se, the film's atom first); contacts within 1.17 times their covalent radii and 0.7 Å of both atoms' shortest: Ba–Se 3.5 per nm² at 3.65–3.87 Å", "structure": {"cell_A": [[4.312, 5.031, 0.0], [-8.624, 10.062, 0.0], [0.0, 0.0, 56.0]], "symbols": "Se Se Se Se Se Se Se Se Se Se Se Se Se Se Se Se Se Se Se Se Se Se Se Se Se Se Se Se Se Se Se Se Se Se Se Se Se Se Se Se Se Se Se Se Se Se Se Se Se Se Se Se Se Se Se Se Se Se Se Se Se Se Se Se Se Se Se Se Se Se Se Se O Ba Ti O O O Ba Ti O O O Ba Ti O O O Ba Ti O O O Ba Ti O O O Ba Ti O O O Ba Ti O O O Ba Ti O O O Ba Ti O O O Ba Ti O O O Ba Ti O O O Ba Ti O O O Ba Ti O O O Ba Ti O O O Ba Ti O O O Ba Ti O O O Ba Ti O O O Ba Ti O O O Ba Ti O O O Ba Ti O O O Ba Ti O O O Ba Ti O O O Ba Ti O O O Ba Ti O O O Ba Ti O O O Ba Ti O O O Ba Ti O O O Ba Ti O O", "substrate_atoms": 72, "positions_from_the_learned_potential_A": [[-1.71, 4.93, 6.88], [-3.13, 6.63, 7.66], [-1.69, 8.29, 8.58], [-3.86, 5.02, 10.76], [-0.98, 6.71, 11.61], [-3.82, 8.39, 12.46], [-1.66, 5.03, 14.49], [-3.14, 6.71, 15.34], [-1.66, 8.39, 16.19], [-3.82, 5.03, 18.23], [-0.98, 6.71, 19.08], [-3.82, 8.39, 19.93], [-1.66, 5.03, 21.96], [-3.16, 6.72, 22.72], [-1.75, 8.38, 23.64], [-3.87, 5.09, 25.56], [-0.73, 6.83, 27.1], [-3.76, 8.36, 27.39], [-1.71, 9.96, 6.88], [-3.13, 11.66, 7.66], [-6.0, 8.29, 8.58], [-3.86, 10.05, 10.76], [-5.29, 6.71, 11.61], [-3.82, 13.42, 12.46], [-1.66, 10.06, 14.49], [-3.14, 11.74, 15.34], [-5.98, 8.39, 16.19], [-3.82, 10.06, 18.23], [-5.29, 6.71, 19.08], [-3.82, 13.42, 19.93], [-1.66, 10.06, 21.96], [-3.11, 11.75, 22.8], [-5.99, 8.4, 23.66], [-3.89, 10.16, 25.84], [-5.27, 6.72, 26.56], [-3.43, 13.53, 27.54], [-6.02, 9.96, 6.88], [1.18, 1.6, 7.66], [2.62, 3.26, 8.58], [-8.17, 10.05, 10.76], [-5.29, 11.74, 11.61], [0.49, 3.35, 12.46], [-5.98, 10.06, 14.49], [1.17, 1.68, 15.34], [2.65, 3.35, 16.19], [-8.13, 10.06, 18.23], [-5.29, 11.74, 19.08], [0.49, 3.35, 19.93], [-5.98, 10.06, 21.96], [1.21, 1.68, 22.84], [2.65, 3.37, 23.67], [-8.01, 10.2, 25.93], [-5.08, 11.93, 26.86], [0.44, 3.24, 27.81], [2.6, 4.93, 6.88], [1.18, 6.63, 7.66], [-1.69, 3.26, 8.58], [0.46, 5.02, 10.76], [-0.98, 1.68, 11.61], [0.49, 8.39, 12.46], [2.65, 5.03, 14.49], [1.17, 6.71, 15.34], [-1.66, 3.35, 16.19], [0.49, 5.03, 18.23], [-0.98, 1.68, 19.08], [0.49, 8.39, 19.93], [2.65, 5.03, 21.96], [1.21, 6.7, 22.89], [-1.66, 3.37, 23.68], [0.54, 5.01, 26.22], [-0.99, 1.61, 26.89], [0.81, 8.64, 27.36], [-4.7, 10.24, 49.12], [-5.49, 8.05, 48.07], [-3.55, 10.58, 47.84], [-3.73, 12.52, 47.94], [-1.88, 10.91, 46.53], [-4.64, 10.28, 46.43], [-2.82, 8.72, 45.02], [-6.16, 9.99, 45.08], [-6.53, 11.84, 45.07], [-4.64, 10.28, 43.6], [-1.95, 10.9, 43.65], [-5.53, 8.09, 42.19], [-3.46, 10.63, 42.19], [-3.82, 12.47, 42.19], [-1.95, 10.9, 40.72], [-4.64, 10.28, 40.78], [-2.84, 8.72, 39.31], [-6.15, 10.0, 39.32], [-6.52, 11.84, 39.32], [-4.64, 10.28, 37.85], [-1.95, 10.9, 37.91], [-5.53, 8.09, 36.44], [-3.46, 10.63, 36.44], [-3.82, 12.47, 36.44], [-1.96, 10.9, 34.97], [-4.64, 10.28, 35.06], [-2.83, 8.72, 33.62], [-6.17, 9.99, 33.55], [-6.54, 11.84, 33.57], [-4.63, 10.27, 32.26], [-1.88, 10.92, 32.1], [-5.51, 8.02, 30.44], [-3.57, 10.57, 30.84], [-3.76, 12.51, 30.72], [-4.73, 10.26, 29.59], [2.85, 3.95, 49.12], [-6.56, 11.82, 48.07], [-4.63, 14.35, 47.84], [-0.5, 1.19, 47.94], [-7.27, 9.66, 46.53], [2.91, 3.99, 46.43], [-3.9, 12.49, 45.02], [1.39, 3.7, 45.08], [1.01, 5.55, 45.07], [2.9, 3.99, 43.6], [-7.34, 9.65, 43.65], [-6.61, 11.86, 42.19], [-4.53, 14.4, 42.19], [-0.59, 1.15, 42.19], [-7.34, 9.65, 40.72], [2.9, 3.99, 40.78], [-3.91, 12.49, 39.31], [1.39, 3.71, 39.32], [1.03, 5.55, 39.32], [2.9, 3.99, 37.85], [-7.34, 9.65, 37.91], [-6.61, 11.86, 36.44], [-4.53, 14.4, 36.44], [-0.59, 1.15, 36.44], [-7.35, 9.65, 34.98], [2.9, 3.99, 35.06], [-3.91, 12.5, 33.61], [1.38, 3.7, 33.55], [1.01, 5.55, 33.57], [2.91, 3.99, 32.22], [-7.27, 9.65, 32.11], [-6.59, 11.8, 30.54], [-4.65, 14.35, 30.78], [-0.51, 1.19, 30.7], [2.78, 3.97, 29.55], [1.77, 7.73, 49.12], [0.98, 5.53, 48.07], [-1.4, 3.03, 47.84], [-1.57, 4.97, 47.94], [0.28, 3.37, 46.53], [1.83, 7.76, 46.43], [-0.67, 1.17, 45.02], [0.31, 7.47, 45.08], [-0.07, 9.32, 45.07], [1.83, 7.76, 43.6], [0.21, 3.36, 43.65], [0.94, 5.57, 42.19], [-1.3, 3.08, 42.19], [-1.67, 4.92, 42.19], [0.21, 3.36, 40.72], [1.83, 7.76, 40.78], [-0.68, 1.17, 39.31], [0.32, 7.48, 39.32], [-0.05, 9.33, 39.32], [1.83, 7.76, 37.85], [0.21, 3.36, 37.91], [0.94, 5.57, 36.44], [-1.3, 3.08, 36.44], [-1.67, 4.92, 36.44], [0.19, 3.36, 34.97], [1.82, 7.76, 35.05], [-0.67, 1.17, 33.61], [0.31, 7.48, 33.55], [-0.06, 9.33, 33.56], [1.84, 7.76, 32.22], [0.27, 3.37, 32.1], [0.93, 5.52, 30.49], [-1.39, 3.03, 30.8], [-1.62, 4.96, 30.73], [1.74, 7.7, 29.55], [-3.62, 6.47, 49.12], [-0.1, 9.3, 48.07], [-2.48, 6.8, 47.84], [-2.65, 8.74, 47.94], [-0.8, 7.14, 46.53], [-3.56, 6.5, 46.43], [-1.75, 4.95, 45.02], [-5.08, 6.21, 45.08], [-5.46, 8.07, 45.07], [-3.56, 6.5, 43.6], [-0.87, 7.13, 43.65], [-0.14, 9.35, 42.19], [-2.38, 6.85, 42.19], [-2.74, 8.7, 42.19], [-0.87, 7.13, 40.72], [-3.56, 6.5, 40.78], [-1.76, 4.94, 39.31], [-5.07, 6.22, 39.32], [-5.44, 8.07, 39.32], [-3.56, 6.5, 37.85], [-0.87, 7.13, 37.91], [-0.14, 9.35, 36.44], [-2.38, 6.85, 36.44], [-2.74, 8.7, 36.44], [-0.88, 7.14, 34.96], [-3.56, 6.5, 35.05], [-1.75, 4.95, 33.61], [-5.09, 6.23, 33.55], [-5.46, 8.06, 33.59], [-3.57, 6.52, 32.19], [-0.81, 7.15, 32.09], [-0.12, 9.32, 30.57], [-2.47, 6.81, 30.8], [-2.67, 8.75, 30.68], [-3.58, 6.47, 29.49]], "relaxed_positions_A": [[-1.71, 4.93, 6.88], [-3.13, 6.63, 7.66], [-1.69, 8.29, 8.58], [-3.86, 5.02, 10.76], [-0.98, 6.71, 11.61], [-3.82, 8.39, 12.46], [-1.66, 5.03, 14.49], [-3.14, 6.71, 15.34], [-1.66, 8.39, 16.19], [-3.82, 5.03, 18.23], [-0.98, 6.71, 19.08], [-3.82, 8.39, 19.93], [-1.66, 5.03, 21.96], [-3.17, 6.72, 22.73], [-1.72, 8.37, 23.65], [-3.82, 5.06, 25.49], [-0.78, 6.78, 26.84], [-3.83, 8.32, 27.34], [-1.71, 9.96, 6.88], [-3.13, 11.66, 7.66], [-6.0, 8.29, 8.58], [-3.86, 10.05, 10.76], [-5.29, 6.71, 11.61], [-3.82, 13.42, 12.46], [-1.66, 10.06, 14.49], [-3.14, 11.74, 15.34], [-5.98, 8.39, 16.19], [-3.82, 10.06, 18.23], [-5.29, 6.71, 19.08], [-3.82, 13.42, 19.93], [-1.66, 10.06, 21.96], [-3.12, 11.75, 22.8], [-5.96, 8.4, 23.66], [-3.88, 10.11, 25.76], [-5.29, 6.68, 26.44], [-3.48, 13.49, 27.43], [-6.02, 9.96, 6.88], [1.18, 1.6, 7.66], [2.62, 3.26, 8.58], [-8.17, 10.05, 10.76], [-5.29, 11.74, 11.61], [0.49, 3.35, 12.46], [-5.98, 10.06, 14.49], [1.17, 1.68, 15.34], [2.65, 3.35, 16.19], [-8.13, 10.06, 18.23], [-5.29, 11.74, 19.08], [0.49, 3.35, 19.93], [-5.98, 10.06, 21.96], [1.19, 1.69, 22.83], [2.66, 3.36, 23.66], [-7.98, 10.13, 25.78], [-5.12, 11.89, 26.74], [0.48, 3.28, 27.62], [2.6, 4.93, 6.88], [1.18, 6.63, 7.66], [-1.69, 3.26, 8.58], [0.46, 5.02, 10.76], [-0.98, 1.68, 11.61], [0.49, 8.39, 12.46], [2.65, 5.03, 14.49], [1.17, 6.71, 15.34], [-1.66, 3.35, 16.19], [0.49, 5.03, 18.23], [-0.98, 1.68, 19.08], [0.49, 8.39, 19.93], [2.65, 5.03, 21.96], [1.2, 6.7, 22.88], [-1.64, 3.36, 23.67], [0.56, 5.01, 25.97], [-0.92, 1.62, 26.7], [0.76, 8.56, 27.29], [-4.72, 10.24, 49.11], [-5.51, 8.05, 48.06], [-3.58, 10.58, 47.83], [-3.75, 12.52, 47.93], [-1.9, 10.91, 46.52], [-4.66, 10.28, 46.42], [-2.85, 8.72, 45.01], [-6.18, 9.99, 45.07], [-6.56, 11.84, 45.06], [-4.66, 10.28, 43.59], [-1.97, 10.9, 43.64], [-5.55, 8.09, 42.17], [-3.48, 10.63, 42.18], [-3.84, 12.47, 42.18], [-1.97, 10.9, 40.71], [-4.67, 10.28, 40.77], [-2.86, 8.72, 39.3], [-6.17, 10.0, 39.3], [-6.54, 11.84, 39.31], [-4.66, 10.28, 37.84], [-1.97, 10.9, 37.9], [-5.55, 8.09, 36.43], [-3.48, 10.63, 36.43], [-3.84, 12.47, 36.43], [-1.98, 10.9, 34.96], [-4.67, 10.28, 35.04], [-2.84, 8.72, 33.59], [-6.18, 9.99, 33.55], [-6.56, 11.84, 33.56], [-4.65, 10.28, 32.22], [-1.9, 10.92, 32.09], [-5.51, 8.04, 30.53], [-3.57, 10.58, 30.81], [-3.77, 12.52, 30.69], [-4.74, 10.26, 29.56], [2.83, 3.96, 49.11], [-6.59, 11.82, 48.06], [-4.65, 14.35, 47.83], [-0.52, 1.2, 47.93], [-7.29, 9.66, 46.52], [2.88, 3.99, 46.42], [-3.92, 12.49, 45.01], [1.37, 3.7, 45.07], [0.99, 5.55, 45.06], [2.88, 3.99, 43.59], [-7.36, 9.65, 43.64], [-6.63, 11.86, 42.17], [-4.56, 14.4, 42.18], [-0.61, 1.15, 42.18], [-7.36, 9.65, 40.71], [2.88, 3.99, 40.77], [-3.94, 12.49, 39.3], [1.37, 3.71, 39.3], [1.01, 5.55, 39.31], [2.88, 3.99, 37.84], [-7.36, 9.65, 37.9], [-6.63, 11.86, 36.43], [-4.56, 14.4, 36.43], [-0.61, 1.15, 36.43], [-7.37, 9.65, 34.96], [2.87, 3.99, 35.04], [-3.92, 12.5, 33.59], [1.37, 3.7, 33.55], [0.99, 5.55, 33.55], [2.9, 3.99, 32.2], [-7.29, 9.65, 32.09], [-6.59, 11.81, 30.55], [-4.66, 14.35, 30.77], [-0.52, 1.19, 30.69], [2.76, 3.96, 29.54], [1.75, 7.73, 49.11], [0.96, 5.53, 48.06], [-1.42, 3.03, 47.83], [-1.6, 4.97, 47.93], [0.25, 3.37, 46.52], [1.81, 7.76, 46.42], [-0.69, 1.17, 45.01], [0.29, 7.47, 45.07], [-0.09, 9.33, 45.06], [1.8, 7.76, 43.59], [0.19, 3.36, 43.64], [0.92, 5.57, 42.17], [-1.32, 3.08, 42.18], [-1.69, 4.92, 42.18], [0.19, 3.36, 40.71], [1.8, 7.76, 40.77], [-0.7, 1.17, 39.3], [0.29, 7.48, 39.3], [-0.07, 9.33, 39.31], [1.8, 7.76, 37.84], [0.19, 3.36, 37.9], [0.92, 5.57, 36.43], [-1.32, 3.08, 36.43], [-1.69, 4.92, 36.43], [0.17, 3.36, 34.96], [1.79, 7.76, 35.04], [-0.68, 1.17, 33.59], [0.3, 7.47, 33.55], [-0.08, 9.33, 33.55], [1.82, 7.76, 32.2], [0.25, 3.36, 32.09], [0.93, 5.53, 30.55], [-1.4, 3.03, 30.79], [-1.63, 4.95, 30.72], [1.73, 7.7, 29.53], [-3.64, 6.47, 49.11], [-0.12, 9.3, 48.06], [-2.5, 6.8, 47.83], [-2.67, 8.74, 47.93], [-0.83, 7.14, 46.52], [-3.58, 6.5, 46.42], [-1.77, 4.95, 45.01], [-5.1, 6.22, 45.07], [-5.48, 8.07, 45.06], [-3.59, 6.5, 43.59], [-0.89, 7.13, 43.64], [-0.16, 9.35, 42.17], [-2.4, 6.85, 42.18], [-2.77, 8.7, 42.18], [-0.89, 7.13, 40.71], [-3.59, 6.5, 40.77], [-1.78, 4.95, 39.3], [-5.1, 6.22, 39.3], [-5.46, 8.07, 39.31], [-3.59, 6.5, 37.84], [-0.89, 7.13, 37.9], [-0.16, 9.35, 36.43], [-2.4, 6.85, 36.43], [-2.77, 8.7, 36.43], [-0.91, 7.13, 34.95], [-3.59, 6.5, 35.03], [-1.76, 4.95, 33.59], [-5.1, 6.22, 33.56], [-5.47, 8.07, 33.56], [-3.58, 6.52, 32.18], [-0.82, 7.15, 32.08], [-0.12, 9.33, 30.57], [-2.48, 6.81, 30.79], [-2.68, 8.75, 30.68], [-3.6, 6.47, 29.48]], "largest_force_eV_per_A": 0.051}, "notes_on_the_results": {"warnings": ["In the slab of BaTiO₃, the elements' potentials have shifted from the bulk's by amounts that differ by 0.34 eV, and their mean places its edges.", "BaTiO₃'s bare levels, and so the dipole, are those of its partly filled plane, and may be far from a real surface's. So may the line-up, where the crystals hardly bond."]}, "run_times": ["structure search with the learned potential PET-MAD and D3 (212 atoms): 535 s on 16 vCPUs (AMD EPYC).", "r²SCAN+rVV10 potentials and edges of a bulk crystal in our DFT code, 2 runs (3 to 5 atoms): 7 to 14 s each on 16 vCPUs (Intel Xeon).", "HSE06 band edges of a bulk crystal in our DFT code, 2 runs (3 to 5 atoms): 12 to 14 s each on 16 vCPUs (AMD EPYC, Intel Xeon).", "r²SCAN+rVV10 relaxation of a slab in our DFT code, 3 runs (72 to 212 atoms): 92 to 2,628 s each on 16 vCPUs (AMD EPYC, Intel Xeon).", "r²SCAN+rVV10 single point of a slab in our DFT code, 3 runs (72 to 212 atoms): 52 to 674 s each on 16 vCPUs (AMD EPYC, Intel Xeon)."]}